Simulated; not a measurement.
{"material": "Cmc2₁ Mg₂PN₃(100) on I-42d CuAlTe₂(110)", "family": "junctions of semiconductors and insulators", "design": {"substrate": "CuAlTe2", "film": "Mg2PN3", "fit": 1}, "method": "One abrupt interface between two stoichiometric slabs in vacuum, at 0 K, with the film strained to the substrate. Indices are on the axes of each space group's standard setting. Each crystal was relaxed beforehand in r²SCAN+rVV10 in VASP. The learned potential PET-MAD ranked its faces and endings, and with D3 chose the arrangement, and but for magnetic metals and some other magnets set the film's thinning and inner displacements and each slab's far face, which DFT holds as they are. r²SCAN+rVV10 in our DFT code (PAW, 480 eV, dipole correction) relaxed up to 6 Å on each side of the interface, and the same atoms of each slab alone, for up to three pairs of endings. The values are those of the pair with the highest work of separation less the cost of its two cuts, which is the potential's less what the bare slabs gain in DFT. Band edges are those of the unstrained bulk crystals in HSE06, plus any spin–orbit shift from r²SCAN in VASP, lined up by the atoms' potentials in each slab's middle, and followed to the interface along any field there.", "check_against_measurements": {"summary": "The valence offsets were compared with published measurements on 103 pairs, whatever face was measured, and the conduction offsets on 40, many of them derived from measured gaps. They were 0.91 and 0.93 eV off (root mean square). Half of the valence offsets were within 0.38 eV, but 19 missed by over 1 eV, and the worst by 3.9 eV. Sorted afterwards, those with a face that is said to be made neutral by a partly filled plane, or with a warning of a field, did no better than predicting no change, and those with a gap of over 6 eV were about 1.2 eV off. The work and the dipole are unchecked. About a fifth of the library was added after this comparison: most of its magnets, ordered alloys and semimetals, every crystal of over 24 atoms, and those with Pr, Nd or a noble gas.", "properties": {"valence offset": {"bar": "missed, with a mean error in a change of 0.92 eV, against a bar of 0.35 and 1.76 for predicting no change", "least_change_taken_as_resolved": "0.95 eV"}, "conduction offset": {"bar": "missed, with a mean error in a change of 0.70 eV, against a bar of 0.35 and 1.42 for predicting no change", "least_change_taken_as_resolved": "0.95 eV"}}}, "known_limit": "Our DFT code often warns that a k-mesh, which is shifted off Γ, lacks the crystal's symmetry. For 107 bulk crystals with that warning, the HSE06 gaps were within 0.1 eV of VASP's. Its effect on the slabs is untested.", "warnings": ["Nothing tests how far the two crystals would react in time, or whether this interface could be grown. Other faces, endings or oxygen contents can give very different values."], "substrate": {"formula": "CuAlTe2", "space_group": "I-42d", "lattice_lengths_A": [6.017, 6.017, 11.96], "face": "(110)", "cells_in_the_ending": 1, "outer_planes_before_relaxing": "CuAlTe₂, CuAlTe₂ at 2.2 Å", "on_the_relaxed_bare_face": "each element's outermost atom lies at a depth of 0.0 Å for Te, 1.0 Å for Cu and 1.1 Å for Al", "hse06_gap_eV": 2.11, "r2scan_rvv10_gap_without_spin_orbit_coupling_eV": 1.69, "spin_orbit_coupling_included": true, "bare_ionisation_energy_eV": 5.32, "bare_electron_affinity_eV": 3.21}, "film": {"formula": "Mg2PN3", "space_group": "Cmc2_1", "lattice_lengths_A": [9.699, 5.637, 4.687], "face": "(100)", "cells_in_the_ending": 1, "outer_planes_before_relaxing": "Mg₂N₂, P₂N₂ at 1.6 Å, Mg₂N₂ at 3.1 Å", "on_the_relaxed_bare_face": "each element's outermost atom lies at a depth of 0.0 Å for Mg, 0.1 Å for N and 1.5 Å for P", "note": "The lattice lengths are the unstrained crystal's, and the bare levels the strained film's.", "hse06_gap_eV": 5.15, "r2scan_rvv10_gap_without_spin_orbit_coupling_eV": 4.32, "spin_orbit_coupling_included": false, "bare_ionisation_energy_eV": 4.23, "bare_electron_affinity_eV": -0.92}, "fit": "4 cells of Mg₂PN₃(100) on 2 of CuAlTe₂(110), with [011] along [1-11], in 101.8 Å² and 264 atoms; the film is strained by +0.2% and −3.9% in the plane and +1.5% along its normal", "values": {"valence_offset_eV": -0.76, "conduction_offset_eV": 2.28, "work_of_separation_J_per_m2": 0.66, "shortest_distance_across_A": 1.87, "interface_dipole_eV": -1.85, "alignment": "straddling (type I), with the lower conduction edge in CuAlTe₂ and the higher valence edge in CuAlTe₂"}, "standard_errors": {}, "definitions": {"valence_offset_eV": "The film's valence edge less the substrate's.", "conduction_offset_eV": "The film's conduction edge less the substrate's.", "work_of_separation_J_per_m2": "The energy to part the interface into two relaxed slabs, with the film still strained.", "shortest_distance_across_A": "The shortest distance between an atom of the substrate and one of the film.", "interface_dipole_eV": "How far joining raises the film's levels against the substrate's, from where a common vacuum level puts them."}, "search": ["the learned potential PET-MAD, with D3's dispersion, relaxed 32 placings, and has a work of separation of 0.61 J/m² for this one", "CuAlTe₂ ends, before relaxing and in one cell of its face, in CuAlTe₂, CuAlTe₂ at 2.2 Å", "Mg₂PN₃ ends, before relaxing and in one cell of its face, in Mg₂N₂, P₂N₂ at 1.6 Å, Mg₂N₂ at 3.1 Å"], "other_endings": [], "bonding": "shortest distance across 1.87 Å (N–Al, the film's atom first); contacts within 1.17 times their covalent radii and 0.7 Å of both atoms' shortest: N–Al 2.0 per nm² at 1.87–1.88 Å, Mg–Te 3.9 per nm² at 2.74–3.00 Å, Mg–Cu 1.0 per nm² at 3.05 Å", "structure": {"cell_A": [[7.339, 0.0, 0.0], [2.527, 13.868, 0.0], [0.0, 0.0, 51.2]], "symbols": "Te Cu Al Te Te Cu Al Te Te Cu Al Te Te Cu Al Te Te Cu Al Te Te Cu Al Te Te Cu Al Te Te Cu Al Te Te Cu Al Te Te Cu Al Te Te Cu Al Te Te Cu Al Te Te Cu Al Te Te Cu Al Te Te Cu Al Te Te Cu Al Te Te Cu Al Te Te Cu Al Te Mg Mg N N P P N N N N Mg Mg Mg Mg N N P P N N N N Mg Mg Mg Mg N N P P N N N N Mg Mg Mg Mg N N P P N N N N Mg Mg Mg Mg N N P P N N N N Mg Mg Mg Mg N N P P N N N N Mg Mg Mg Mg N N P P N N N N Mg Mg Mg Mg N N P P N N N N Mg Mg Mg Mg N N P P N N N N Mg Mg Mg Mg N N P P N N N N Mg Mg Mg Mg N N P P N N N N Mg Mg Mg Mg N N P P N N N N Mg Mg Mg Mg N N P P N N N N Mg Mg Mg Mg N N P P N N N N Mg Mg Mg Mg N N P P N N N N Mg Mg Mg Mg N N P P N N N N Mg Mg", "substrate_atoms": 72, "positions_from_the_learned_potential_A": [[2.34, 6.09, 7.14], [4.53, 7.24, 7.84], [1.87, 3.65, 7.93], [7.25, 2.57, 6.79], [6.15, 6.0, 9.31], [6.5, 3.4, 9.09], [8.58, 7.01, 9.3], [3.84, 2.68, 9.33], [7.4, 2.6, 11.39], [2.49, 3.47, 11.37], [4.92, 6.9, 11.43], [2.44, 6.05, 11.46], [3.66, 2.57, 13.51], [1.26, 6.93, 13.55], [6.14, 3.47, 13.55], [6.17, 6.1, 13.58], [2.5, 6.1, 15.64], [4.93, 6.93, 15.67], [2.47, 3.47, 15.67], [7.33, 2.57, 15.71], [6.13, 6.04, 17.76], [6.14, 3.47, 17.8], [1.26, 6.93, 17.8], [3.71, 2.63, 17.84], [7.42, 2.62, 19.85], [2.54, 3.41, 20.07], [4.91, 6.94, 19.88], [2.47, 6.01, 19.92], [3.63, 2.69, 22.34], [8.51, 7.17, 21.77], [6.07, 3.46, 21.93], [6.21, 6.05, 21.98], [2.18, 6.14, 23.91], [9.44, 13.77, 23.5], [2.22, 3.71, 24.68], [7.48, 2.39, 23.85], [7.28, 13.02, 7.14], [6.93, 0.31, 7.84], [6.81, 10.58, 7.93], [4.84, 9.5, 6.79], [3.75, 12.93, 9.31], [4.09, 10.33, 9.09], [3.65, 0.07, 9.3], [8.77, 9.62, 9.33], [4.99, 9.53, 11.39], [7.43, 10.41, 11.37], [9.86, 13.83, 11.43], [7.38, 12.98, 11.46], [8.6, 9.5, 13.51], [6.2, 13.87, 13.55], [3.73, 10.4, 13.55], [3.77, 13.03, 13.58], [7.44, 13.03, 15.64], [2.53, 13.87, 15.67], [7.4, 10.4, 15.67], [4.93, 9.5, 15.71], [3.72, 12.97, 17.76], [3.73, 10.4, 17.8], [6.2, 13.87, 17.8], [8.64, 9.56, 17.84], [5.02, 9.55, 19.84], [7.47, 10.36, 20.05], [0.0, 0.0, 19.9], [7.42, 12.96, 19.95], [8.59, 9.67, 22.32], [3.75, 0.16, 21.96], [3.72, 10.38, 21.95], [3.89, 12.98, 21.97], [7.13, 13.16, 24.21], [4.52, 6.86, 23.65], [7.29, 10.68, 24.63], [5.13, 9.34, 23.86], [6.29, 4.29, 44.41], [6.2, 7.21, 44.39], [4.78, 5.78, 44.27], [7.99, 5.4, 44.28], [8.38, 6.11, 42.89], [7.02, 2.07, 42.88], [7.51, 7.54, 42.86], [5.69, 3.12, 42.86], [8.0, 5.38, 41.49], [4.78, 5.76, 41.49], [6.24, 7.18, 41.25], [6.3, 4.26, 41.24], [1.11, 6.0, 39.57], [4.08, 5.44, 39.56], [6.93, 7.47, 39.32], [5.85, 3.64, 39.33], [6.23, 4.38, 37.95], [1.81, 3.79, 37.95], [5.34, 5.79, 37.95], [7.84, 4.86, 37.95], [5.86, 3.64, 36.57], [6.93, 7.47, 36.57], [4.08, 5.44, 36.33], [1.1, 6.0, 36.33], [6.29, 4.27, 34.65], [6.23, 7.17, 34.64], [4.78, 5.74, 34.4], [8.0, 5.38, 34.41], [8.39, 6.11, 33.03], [6.99, 2.06, 33.03], [7.49, 7.53, 33.03], [5.69, 3.12, 33.03], [8.01, 5.38, 31.65], [4.78, 5.74, 31.65], [6.23, 7.17, 31.42], [6.3, 4.25, 31.4], [1.12, 5.99, 29.7], [4.08, 5.49, 29.75], [6.97, 7.48, 29.55], [5.9, 3.61, 29.49], [6.2, 4.39, 28.1], [1.79, 3.76, 28.03], [5.36, 5.82, 28.19], [7.86, 4.85, 28.01], [5.72, 3.76, 26.72], [6.91, 7.56, 26.8], [4.1, 5.45, 26.54], [8.32, 6.1, 26.46], [3.25, 7.76, 44.41], [3.16, 10.68, 44.39], [1.74, 9.25, 44.27], [4.95, 8.86, 44.28], [5.34, 9.57, 42.89], [3.98, 5.54, 42.88], [4.47, 11.0, 42.86], [2.65, 6.59, 42.86], [4.97, 8.84, 41.49], [1.74, 9.23, 41.49], [3.2, 10.64, 41.25], [3.26, 7.73, 41.24], [5.41, 9.47, 39.57], [8.38, 8.9, 39.56], [3.89, 10.94, 39.32], [2.82, 7.11, 39.33], [3.2, 7.85, 37.95], [6.11, 7.26, 37.95], [2.31, 9.26, 37.95], [4.8, 8.32, 37.95], [2.82, 7.11, 36.57], [3.89, 10.94, 36.57], [8.38, 8.9, 36.33], [5.41, 9.47, 36.33], [3.26, 7.73, 34.65], [3.19, 10.64, 34.64], [1.74, 9.21, 34.4], [4.97, 8.85, 34.41], [5.35, 9.58, 33.03], [3.96, 5.52, 33.03], [4.46, 10.99, 33.03], [2.65, 6.59, 33.03], [4.97, 8.84, 31.65], [1.74, 9.21, 31.65], [3.19, 10.65, 31.43], [3.26, 7.75, 31.46], [5.4, 9.53, 29.75], [8.42, 8.89, 29.73], [3.87, 11.02, 29.55], [2.81, 7.14, 29.62], [3.21, 7.84, 28.23], [6.14, 7.28, 28.18], [2.39, 9.29, 28.18], [4.82, 8.32, 28.22], [2.76, 7.06, 26.91], [4.08, 10.95, 26.81], [8.56, 8.74, 26.63], [5.43, 9.38, 26.58], [7.55, 11.23, 44.41], [4.93, 0.27, 44.39], [6.04, 12.71, 44.27], [9.25, 12.33, 44.28], [9.64, 13.04, 42.89], [8.28, 9.01, 42.88], [6.25, 0.6, 42.86], [6.95, 10.06, 42.86], [9.27, 12.31, 41.49], [6.04, 12.69, 41.49], [4.98, 0.24, 41.25], [7.56, 11.19, 41.24], [2.37, 12.93, 39.57], [5.34, 12.37, 39.56], [5.67, 0.54, 39.32], [7.12, 10.58, 39.33], [7.5, 11.31, 37.95], [3.07, 10.72, 37.95], [6.61, 12.73, 37.95], [9.11, 11.79, 37.95], [7.12, 10.58, 36.57], [5.67, 0.54, 36.57], [5.35, 12.37, 36.33], [2.37, 12.93, 36.33], [7.56, 11.2, 34.65], [4.97, 0.24, 34.64], [6.04, 12.67, 34.4], [9.27, 12.31, 34.41], [9.65, 13.05, 33.03], [8.26, 8.99, 33.03], [6.23, 0.59, 33.03], [6.96, 10.06, 33.03], [9.27, 12.31, 31.65], [6.04, 12.67, 31.65], [4.95, 0.22, 31.46], [7.56, 11.19, 31.37], [2.37, 12.87, 29.71], [5.37, 12.41, 29.65], [5.59, 0.45, 29.56], [7.15, 10.56, 29.34], [7.58, 11.3, 27.95], [3.17, 10.76, 28.1], [6.65, 12.69, 27.92], [9.16, 11.82, 27.98], [7.33, 10.46, 26.51], [5.68, 0.78, 26.87], [5.22, 12.54, 26.4], [9.57, 13.14, 26.44], [1.99, 0.83, 44.41], [1.9, 3.74, 44.39], [0.47, 2.31, 44.27], [3.68, 1.93, 44.28], [4.07, 2.64, 42.89], [5.24, 12.47, 42.88], [3.21, 4.07, 42.86], [3.91, 13.52, 42.86], [3.7, 1.91, 41.49], [0.48, 2.29, 41.49], [1.94, 3.71, 41.25], [1.99, 0.79, 41.24], [4.14, 2.53, 39.57], [7.12, 1.97, 39.56], [2.63, 4.01, 39.32], [1.55, 0.18, 39.33], [1.93, 0.91, 37.95], [4.84, 0.32, 37.95], [1.04, 2.33, 37.95], [3.54, 1.39, 37.95], [1.55, 0.18, 36.57], [2.63, 4.01, 36.57], [7.12, 1.97, 36.33], [4.14, 2.53, 36.33], [1.99, 0.8, 34.65], [1.93, 3.7, 34.64], [0.48, 2.27, 34.4], [3.7, 1.91, 34.41], [4.08, 2.65, 33.03], [5.22, 12.46, 33.03], [3.19, 4.06, 33.03], [3.92, 13.52, 33.03], [3.7, 1.91, 31.65], [0.48, 2.27, 31.65], [1.94, 3.7, 31.38], [1.99, 0.79, 31.4], [4.16, 2.52, 29.72], [7.09, 1.9, 29.73], [2.67, 4.05, 29.35], [1.5, 0.18, 29.5], [1.87, 0.89, 28.1], [4.84, 0.32, 28.14], [1.02, 2.34, 28.13], [3.49, 1.34, 28.16], [1.47, 0.23, 26.71], [2.61, 3.83, 26.53], [7.07, 2.15, 26.53], [4.27, 2.39, 26.58]], "relaxed_positions_A": [[2.34, 6.09, 7.14], [4.53, 7.24, 7.84], [1.87, 3.65, 7.93], [7.25, 2.57, 6.79], [6.15, 6.0, 9.31], [6.5, 3.4, 9.09], [8.58, 7.01, 9.3], [3.84, 2.68, 9.33], [7.4, 2.6, 11.39], [2.49, 3.47, 11.37], [4.92, 6.9, 11.43], [2.44, 6.05, 11.46], [3.66, 2.57, 13.51], [1.26, 6.93, 13.55], [6.14, 3.47, 13.55], [6.17, 6.1, 13.58], [2.5, 6.1, 15.64], [4.93, 6.93, 15.67], [2.47, 3.47, 15.67], [7.33, 2.57, 15.71], [6.13, 6.04, 17.76], [6.14, 3.47, 17.8], [1.26, 6.93, 17.8], [3.71, 2.63, 17.84], [7.4, 2.62, 19.85], [2.51, 3.41, 20.06], [4.91, 6.94, 19.89], [2.46, 6.01, 19.92], [3.61, 2.68, 22.33], [8.53, 7.15, 21.79], [6.06, 3.45, 21.95], [6.22, 6.05, 21.99], [2.19, 6.14, 23.91], [9.42, 13.76, 23.51], [2.22, 3.72, 24.7], [7.49, 2.37, 23.85], [7.28, 13.02, 7.14], [6.93, 0.31, 7.84], [6.81, 10.58, 7.93], [4.84, 9.5, 6.79], [3.75, 12.93, 9.31], [4.09, 10.33, 9.09], [3.65, 0.07, 9.3], [8.77, 9.62, 9.33], [4.99, 9.53, 11.39], [7.43, 10.41, 11.37], [9.86, 13.83, 11.43], [7.38, 12.98, 11.46], [8.6, 9.5, 13.51], [6.2, 13.87, 13.55], [3.73, 10.4, 13.55], [3.77, 13.03, 13.58], [7.44, 13.03, 15.64], [2.53, 13.87, 15.67], [7.4, 10.4, 15.67], [4.93, 9.5, 15.71], [3.72, 12.97, 17.76], [3.73, 10.4, 17.8], [6.2, 13.87, 17.8], [8.64, 9.56, 17.84], [5.0, 9.55, 19.84], [7.45, 10.35, 20.05], [-0.0, -0.0, 19.9], [7.4, 12.95, 19.95], [8.56, 9.65, 22.32], [3.72, 0.15, 21.93], [3.7, 10.36, 21.97], [3.88, 12.97, 21.99], [7.12, 13.19, 24.19], [4.54, 6.87, 23.63], [7.29, 10.71, 24.66], [5.13, 9.33, 23.88], [6.3, 4.3, 44.43], [6.21, 7.21, 44.42], [4.78, 5.78, 44.3], [7.99, 5.4, 44.31], [8.38, 6.11, 42.92], [7.02, 2.07, 42.91], [7.52, 7.54, 42.89], [5.7, 3.12, 42.89], [8.01, 5.38, 41.52], [4.78, 5.76, 41.51], [6.25, 7.18, 41.28], [6.3, 4.26, 41.27], [1.11, 6.0, 39.59], [4.09, 5.44, 39.59], [6.94, 7.48, 39.35], [5.86, 3.65, 39.36], [6.24, 4.38, 37.98], [1.81, 3.79, 37.98], [5.35, 5.8, 37.98], [7.85, 4.86, 37.98], [5.86, 3.65, 36.59], [6.94, 7.48, 36.6], [4.09, 5.44, 36.36], [1.11, 6.0, 36.36], [6.3, 4.27, 34.67], [6.24, 7.17, 34.67], [4.79, 5.74, 34.43], [8.01, 5.38, 34.44], [8.39, 6.11, 33.06], [7.0, 2.06, 33.06], [7.5, 7.53, 33.06], [5.7, 3.12, 33.06], [8.01, 5.38, 31.67], [4.79, 5.74, 31.68], [6.24, 7.17, 31.45], [6.31, 4.25, 31.43], [1.12, 5.99, 29.72], [4.08, 5.48, 29.77], [6.97, 7.47, 29.56], [5.9, 3.62, 29.51], [6.21, 4.39, 28.11], [1.79, 3.76, 28.05], [5.36, 5.82, 28.2], [7.86, 4.85, 28.04], [5.74, 3.75, 26.73], [6.9, 7.58, 26.8], [4.1, 5.45, 26.56], [8.31, 6.1, 26.48], [3.26, 7.76, 44.43], [3.17, 10.68, 44.42], [1.74, 9.25, 44.3], [4.95, 8.87, 44.31], [5.35, 9.58, 42.92], [3.98, 5.54, 42.91], [4.48, 11.01, 42.89], [2.66, 6.59, 42.89], [4.97, 8.85, 41.52], [1.75, 9.23, 41.51], [3.21, 10.64, 41.28], [3.27, 7.73, 41.27], [5.41, 9.47, 39.59], [8.39, 8.91, 39.59], [3.9, 10.94, 39.35], [2.82, 7.11, 39.36], [3.2, 7.85, 37.98], [6.11, 7.26, 37.98], [2.31, 9.26, 37.98], [4.81, 8.32, 37.98], [2.82, 7.11, 36.59], [3.9, 10.94, 36.6], [8.39, 8.9, 36.36], [5.41, 9.47, 36.36], [3.26, 7.73, 34.67], [3.2, 10.64, 34.67], [1.75, 9.21, 34.43], [4.97, 8.85, 34.44], [5.35, 9.58, 33.06], [3.96, 5.53, 33.06], [4.46, 11.0, 33.06], [2.66, 6.59, 33.06], [4.98, 8.85, 31.67], [1.75, 9.21, 31.68], [3.2, 10.65, 31.46], [3.27, 7.75, 31.49], [5.4, 9.51, 29.78], [8.43, 8.89, 29.75], [3.87, 11.01, 29.56], [2.82, 7.15, 29.63], [3.21, 7.84, 28.24], [6.14, 7.28, 28.18], [2.38, 9.29, 28.18], [4.82, 8.32, 28.23], [2.75, 7.05, 26.92], [4.07, 10.96, 26.82], [8.57, 8.74, 26.61], [5.44, 9.4, 26.62], [7.56, 11.23, 44.43], [4.94, 0.28, 44.42], [6.05, 12.72, 44.3], [9.26, 12.33, 44.31], [9.65, 13.04, 42.92], [8.29, 9.01, 42.91], [6.25, 0.61, 42.89], [6.96, 10.06, 42.89], [9.28, 12.31, 41.52], [6.05, 12.69, 41.51], [4.98, 0.24, 41.28], [7.57, 11.2, 41.27], [2.38, 12.93, 39.59], [5.35, 12.37, 39.59], [5.68, 0.54, 39.35], [7.12, 10.58, 39.36], [7.51, 11.32, 37.98], [3.08, 10.73, 37.98], [6.61, 12.73, 37.98], [9.11, 11.79, 37.98], [7.13, 10.58, 36.59], [5.67, 0.54, 36.6], [5.35, 12.37, 36.36], [2.38, 12.93, 36.36], [7.56, 11.2, 34.67], [4.97, 0.24, 34.67], [6.05, 12.68, 34.43], [9.27, 12.31, 34.44], [9.66, 13.05, 33.06], [8.27, 8.99, 33.06], [6.24, 0.59, 33.06], [6.96, 10.06, 33.06], [9.28, 12.31, 31.67], [6.05, 12.68, 31.68], [4.97, 0.22, 31.47], [7.57, 11.19, 31.4], [2.38, 12.87, 29.74], [5.38, 12.4, 29.68], [5.6, 0.46, 29.57], [7.15, 10.56, 29.36], [7.59, 11.31, 27.99], [3.17, 10.76, 28.12], [6.65, 12.69, 27.95], [9.16, 11.82, 28.02], [7.33, 10.49, 26.52], [5.69, 0.75, 26.87], [5.23, 12.55, 26.43], [9.61, 13.11, 26.48], [2.0, 0.83, 44.43], [1.9, 3.74, 44.42], [0.48, 2.32, 44.3], [3.69, 1.93, 44.31], [4.08, 2.64, 42.92], [5.25, 12.47, 42.91], [3.21, 4.07, 42.89], [3.92, 13.52, 42.89], [3.71, 1.91, 41.52], [0.48, 2.29, 41.51], [1.95, 3.71, 41.28], [2.0, 0.8, 41.27], [4.15, 2.53, 39.59], [7.13, 1.97, 39.59], [2.64, 4.01, 39.35], [1.56, 0.18, 39.36], [1.94, 0.91, 37.98], [4.85, 0.33, 37.98], [1.05, 2.33, 37.98], [3.55, 1.39, 37.98], [1.56, 0.18, 36.59], [2.63, 4.01, 36.6], [7.13, 1.97, 36.36], [4.15, 2.53, 36.36], [2.0, 0.8, 34.67], [1.94, 3.71, 34.67], [0.49, 2.27, 34.43], [3.71, 1.91, 34.44], [4.09, 2.65, 33.06], [5.23, 12.46, 33.06], [3.2, 4.06, 33.06], [3.92, 13.52, 33.06], [3.71, 1.91, 31.67], [0.48, 2.28, 31.68], [1.95, 3.7, 31.41], [2.0, 0.78, 31.43], [4.17, 2.53, 29.74], [7.1, 1.91, 29.75], [2.68, 4.05, 29.37], [1.52, 0.18, 29.51], [1.89, 0.9, 28.11], [4.85, 0.32, 28.15], [1.03, 2.34, 28.15], [3.51, 1.35, 28.17], [1.48, 0.25, 26.71], [2.6, 3.84, 26.54], [7.09, 2.12, 26.55], [4.29, 2.37, 26.56]], "largest_force_eV_per_A": 0.049}, "run_times": ["structure search with the learned potential PET-MAD and D3 (264 atoms): 898 s on 16 vCPUs (AMD EPYC).", "r²SCAN+rVV10 potentials and edges of a bulk crystal in our DFT code, 2 runs (8 to 12 atoms): 8 to 14 s each on 16 vCPUs (AMD EPYC, Intel Xeon).", "HSE06 band edges of a bulk crystal in our DFT code, 2 runs (8 to 12 atoms): 14 to 17 s each on 16 vCPUs (AMD EPYC).", "r²SCAN+rVV10 relaxation of a slab in our DFT code, 3 runs (72 to 264 atoms): 68 to 1,084 s each on 16 vCPUs (AMD EPYC).", "r²SCAN+rVV10 single point of a slab in our DFT code, 3 runs (72 to 264 atoms): 52 to 584 s each on 16 vCPUs (AMD EPYC)."]}